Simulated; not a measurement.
{"material": "Pm-3m RuAl(110) on P6₃mc CuI(10-10)", "family": "metals on semiconductors and insulators", "design": {"substrate": "CuI P6_3mc", "film": "RuAl", "fit": 1}, "method": "One abrupt interface between two stoichiometric slabs in vacuum, at 0 K, with the film strained to the substrate. Indices are on the axes of each space group's standard setting. Each crystal was relaxed beforehand in r²SCAN+rVV10 in VASP. The learned potential PET-MAD ranked its faces and endings, and with D3 chose the arrangement, and but for magnetic metals and some other magnets set the film's thinning and inner displacements and each slab's far face, which DFT holds as they are. r²SCAN+rVV10 in our DFT code (PAW, 480 eV, dipole correction) relaxed up to 6 Å on each side of the interface, and the same atoms of each slab alone, for up to three pairs of endings. The values are those of the pair with the highest work of separation less the cost of its two cuts, which is the potential's less what the bare slabs gain in DFT. Band edges are those of the unstrained bulk crystals in HSE06, plus any spin–orbit shift from r²SCAN in VASP, lined up by the atoms' potentials in each slab's middle, and followed to the interface along any field there.", "check_against_measurements": {"summary": "The barriers were compared with published measurements on 249 pairs, whatever face was measured and with a pair's two barriers related by its measured gap, and were 0.45 eV off for electrons and 0.53 for holes (root mean square), with the largest misses on wide gaps. Their differences between two substrates under one metal beat predicting none, though for electrons only narrowly without the gaps of over 5 eV, but those between two metals on one substrate didn't: they were 0.44 eV off against 0.38, though 70% of those measured at 0.2 eV or more had the right sign. The works were compared with those of 62 pairs, mostly from liquid drops on ceramics or glass and then raised by 28% (the median by which the solid metals' calculated surface energies exceed their liquids' measured surface tensions), and were 0.76 J/m² too high on average, most of all on nitrides, SiC and diamond, and their differences were worse than predicting none (1.04 against 0.54 J/m²). The dipole is unchecked. Where two metals' barriers were calculated to differ by 0.65 eV or more, the measured difference was typically a third of that, so a ranking of metals is the calculation's, and may not hold in real contacts. The 25 electron barriers that were calculated at 0.6 eV or less, with 1.5 eV or more for holes, were 0.5 eV too low on average. About a fifth of the library was added after this comparison: most of its magnets, ordered alloys and semimetals, every crystal of over 24 atoms, and those with Pr, Nd or a noble gas. Eleven electron barriers with those metals, seven of them Cr's, were then 0.77 eV off, or 0.43 without Cr on BN, which was 2.2 eV too low. Three more were stopped unfinished.", "properties": {"electron barrier": {"bar": "missed, with an error in a change of substrate of 0.63 eV, against a bar of 0.40 and 1.31 for predicting no change", "least_change_taken_as_resolved": "0.65 eV"}, "hole barrier": {"bar": "missed, with an error in a change of substrate of 0.80 eV, against a bar of 0.40 and 1.71 for predicting no change", "least_change_taken_as_resolved": "0.8 eV"}}, "failed": {"a barrier's change between two metals on one substrate": "an error of 0.44 eV, against a bar of 0.40 and 0.38 for predicting no change", "work of separation": "an error in a change of 1.04 J/m², against a bar of 0.45 and 0.54 for predicting no change"}}, "known_limit": "Against measurements of liquid metals on crystals with a gap, this method's works of separation did worse than predicting no change. They are those of ideal, clean faces, and can be many times the measured ones, above all on diamond, SiC and nitrides.", "warnings": ["Nothing tests how far the two crystals would react in time, or whether this interface could be grown. Other faces, endings or oxygen contents can give very different values."], "caution": "Some of these results are doubtful; see the notes after them.", "substrate": {"formula": "CuI", "space_group": "P6_3mc", "lattice_lengths_A": [4.216, 4.216, 6.964], "face": "(10-10)", "cells_in_the_ending": 1, "outer_planes_before_relaxing": "CuI, CuI at 1.2 Å", "on_the_relaxed_bare_face": "each element's outermost atom lies at a depth of 0.0 Å for I and 1.3 Å for Cu", "hse06_gap_eV": 2.59, "r2scan_rvv10_gap_without_spin_orbit_coupling_eV": 1.72, "spin_orbit_coupling_included": true, "bare_ionisation_energy_eV": 5.46, "bare_electron_affinity_eV": 2.87}, "film": {"formula": "RuAl", "space_group": "Pm-3m", "lattice_lengths_A": [2.979, 2.979, 2.979], "face": "(110)", "cells_in_the_ending": 1, "outer_planes_before_relaxing": "RuAl, RuAl at 2.1 Å", "on_the_relaxed_bare_face": "each element's outermost atom lies at a depth of 0.0 Å for Ru and 0.0 Å for Al", "note": "The lattice lengths are the unstrained crystal's, and the bare levels the strained film's.", "bare_work_function_eV": 4.83}, "fit": "7 cells of RuAl(110) on 3 of CuI(10-10), with [1-10] along [1-210], in 88.1 Å² and 144 atoms; the film is strained by +0.2% and +0.1% in the plane and +0.1% along its normal", "values": {"electron_barrier_eV": 2.07, "hole_barrier_eV": 0.52, "work_of_separation_J_per_m2": 1.58, "shortest_distance_across_A": 2.44, "interface_dipole_eV": -0.11}, "standard_errors": {"electron_barrier_eV": 0.2, "hole_barrier_eV": 0.2, "interface_dipole_eV": 0.2}, "definitions": {"electron_barrier_eV": "The substrate's conduction edge less the Fermi level.", "hole_barrier_eV": "The Fermi level less the substrate's valence edge.", "work_of_separation_J_per_m2": "The energy to part the interface into two relaxed slabs, with the film still strained.", "shortest_distance_across_A": "The shortest distance between an atom of the substrate and one of the film.", "interface_dipole_eV": "How far joining raises the film's levels against the substrate's, from where a common vacuum level puts them.", "standard_errors": "Rough allowances for tied endings, a field in a slab, charge in r²SCAN's bands or a semimetal's gap on the k-mesh. They aren't statistical, and leave out the method's own error."}, "search": ["the learned potential PET-MAD, with D3's dispersion, relaxed 32 placings, and has a work of separation of 1.66 J/m² for this one", "CuI ends, before relaxing and in one cell of its face, in CuI, CuI at 1.2 Å", "RuAl ends, before relaxing and in one cell of its face, in RuAl, RuAl at 2.1 Å"], "other_endings": [], "bonding": "shortest distance across 2.44 Å (Al–Cu, the film's atom first); contacts within 1.17 times their covalent radii and 0.7 Å of both atoms' shortest: Al–Cu 11.4 per nm² at 2.44–2.74 Å, Ru–Cu 12.5 per nm² at 2.48–3.15 Å, Ru–I 4.5 per nm² at 2.69–2.85 Å", "structure": {"cell_A": [[4.216, 0.0, 0.0], [0.0, 20.892, 0.0], [0.0, 0.0, 43.2]], "symbols": "Cu I Cu I Cu I Cu I Cu I Cu I Cu I Cu I Cu I Cu I Cu I Cu I Cu I Cu I Cu I Cu I Cu I Cu I Cu I Cu I Cu I Cu I Cu I Cu I Cu I Cu I Cu I Cu I Cu I Cu I Ru Al Ru Al Ru Al Ru Al Ru Al Ru Al Ru Al Ru Al Ru Al Ru Al Ru Al Ru Al Ru Al Ru Al Ru Al Ru Al Ru Al Ru Al Ru Al Ru Al Ru Al Ru Al Ru Al Ru Al Ru Al Ru Al Ru Al Ru Al Ru Al Ru Al Ru Al Ru Al Ru Al Ru Al Ru Al Ru Al Ru Al Ru Al Ru Al Ru Al Ru Al Ru Al", "substrate_atoms": 60, "positions_from_the_learned_potential_A": [[3.69, 20.58, 8.55], [4.07, 4.54, 7.22], [1.96, 3.82, 8.5], [1.64, 1.15, 8.49], [2.18, 0.07, 10.76], [2.1, 4.44, 11.01], [0.0, 3.48, 12.17], [0.0, 0.9, 12.17], [4.22, 0.0, 14.6], [4.22, 4.38, 14.6], [2.11, 3.48, 15.82], [2.11, 0.9, 15.82], [2.11, 0.0, 18.26], [2.11, 4.38, 18.26], [0.02, 3.37, 19.4], [0.01, 0.82, 19.47], [0.08, 19.97, 23.46], [4.06, 4.16, 21.9], [1.63, 3.36, 23.58], [2.21, 0.71, 22.87], [3.69, 6.65, 8.55], [4.07, 11.5, 7.22], [1.96, 10.79, 8.5], [1.64, 8.11, 8.49], [2.18, 7.03, 10.76], [2.1, 11.4, 11.01], [0.0, 10.45, 12.17], [0.0, 7.86, 12.17], [4.22, 6.97, 14.6], [4.22, 11.35, 14.6], [2.11, 10.45, 15.82], [2.11, 7.86, 15.82], [2.11, 6.97, 18.26], [2.11, 11.35, 18.26], [0.01, 10.35, 19.36], [0.01, 7.81, 19.49], [1.1, 5.9, 23.61], [3.97, 11.29, 21.88], [1.74, 11.71, 23.54], [3.07, 7.71, 23.14], [3.69, 13.61, 8.55], [4.07, 18.47, 7.22], [1.96, 17.75, 8.5], [1.64, 15.07, 8.49], [2.18, 14.0, 10.76], [2.1, 18.36, 11.01], [0.0, 17.41, 12.17], [0.0, 14.83, 12.17], [4.22, 13.93, 14.6], [4.22, 18.31, 14.6], [2.11, 17.41, 15.82], [2.11, 14.83, 15.82], [2.11, 13.93, 18.26], [2.11, 18.31, 18.26], [0.01, 17.26, 19.29], [0.0, 14.74, 19.47], [4.1, 13.43, 23.47], [3.77, 18.09, 21.81], [1.49, 17.91, 23.56], [2.02, 14.96, 22.83], [1.2, 0.12, 35.98], [3.31, 1.61, 35.94], [3.31, 0.12, 33.87], [1.21, 1.61, 33.91], [1.21, 0.12, 31.81], [3.31, 1.61, 31.79], [3.31, 0.11, 29.69], [1.21, 1.6, 29.72], [1.19, 0.13, 27.61], [3.31, 1.62, 27.61], [3.29, 0.21, 25.47], [1.18, 1.66, 25.6], [1.2, 3.11, 35.98], [3.31, 4.6, 35.94], [3.31, 3.1, 33.87], [1.21, 4.6, 33.91], [1.21, 3.1, 31.81], [3.31, 4.6, 31.79], [3.32, 3.1, 29.71], [1.2, 4.6, 29.74], [1.21, 3.11, 27.67], [3.31, 4.61, 27.6], [3.31, 3.14, 25.53], [1.18, 4.61, 25.66], [1.2, 6.09, 35.98], [3.31, 7.58, 35.94], [3.31, 6.09, 33.87], [1.21, 7.58, 33.91], [1.21, 6.09, 31.81], [3.31, 7.58, 31.79], [3.31, 6.09, 29.7], [1.2, 7.58, 29.73], [1.19, 6.09, 27.65], [3.3, 7.57, 27.58], [3.27, 6.14, 25.37], [1.16, 7.58, 25.66], [1.2, 9.07, 35.98], [3.31, 10.57, 35.94], [3.31, 9.07, 33.87], [1.21, 10.56, 33.91], [1.21, 9.07, 31.81], [3.31, 10.57, 31.79], [3.31, 9.07, 29.71], [1.21, 10.57, 29.73], [1.19, 9.07, 27.66], [3.32, 10.56, 27.63], [3.28, 9.05, 25.48], [1.19, 10.51, 25.62], [1.2, 12.06, 35.98], [3.31, 13.55, 35.94], [3.31, 12.06, 33.87], [1.21, 13.55, 33.91], [1.21, 12.06, 31.81], [3.31, 13.55, 31.79], [3.32, 12.07, 29.7], [1.21, 13.56, 29.71], [1.22, 12.05, 27.64], [3.33, 13.56, 27.56], [3.32, 12.0, 25.51], [1.23, 13.49, 25.58], [1.2, 15.04, 35.98], [3.31, 16.54, 35.94], [3.31, 15.04, 33.87], [1.21, 16.53, 33.91], [1.21, 15.04, 31.81], [3.31, 16.53, 31.79], [3.32, 15.05, 29.68], [1.21, 16.53, 29.7], [1.2, 15.03, 27.59], [3.33, 16.54, 27.53], [3.3, 15.02, 25.39], [1.22, 16.53, 25.6], [1.2, 18.03, 35.98], [3.31, 19.52, 35.94], [3.31, 18.03, 33.87], [1.21, 19.52, 33.91], [1.21, 18.03, 31.81], [3.31, 19.52, 31.79], [3.32, 18.03, 29.68], [1.21, 19.52, 29.7], [1.23, 18.03, 27.61], [3.32, 19.52, 27.54], [3.35, 18.05, 25.37], [1.24, 19.53, 25.59]], "relaxed_positions_A": [[3.69, 20.58, 8.55], [4.07, 4.54, 7.22], [1.96, 3.82, 8.5], [1.64, 1.15, 8.49], [2.18, 0.07, 10.76], [2.1, 4.44, 11.01], [0.0, 3.48, 12.17], [0.0, 0.9, 12.17], [4.22, 0.0, 14.6], [4.22, 4.38, 14.6], [2.11, 3.48, 15.82], [2.11, 0.9, 15.82], [2.11, 0.0, 18.26], [2.11, 4.38, 18.26], [0.02, 3.36, 19.39], [0.01, 0.81, 19.49], [-0.1, 19.82, 23.52], [4.05, 4.16, 21.88], [1.55, 3.33, 23.61], [2.11, 0.68, 22.91], [3.69, 6.65, 8.55], [4.07, 11.5, 7.22], [1.96, 10.79, 8.5], [1.64, 8.11, 8.49], [2.18, 7.03, 10.76], [2.1, 11.4, 11.01], [0.0, 10.45, 12.17], [0.0, 7.86, 12.17], [4.22, 6.97, 14.6], [4.22, 11.35, 14.6], [2.11, 10.45, 15.82], [2.11, 7.86, 15.82], [2.11, 6.97, 18.26], [2.11, 11.35, 18.26], [0.0, 10.33, 19.32], [0.01, 7.8, 19.51], [1.13, 5.92, 23.63], [3.91, 11.35, 21.84], [1.68, 11.7, 23.54], [3.18, 7.7, 23.18], [3.69, 13.61, 8.55], [4.07, 18.47, 7.22], [1.96, 17.75, 8.5], [1.64, 15.07, 8.49], [2.18, 14.0, 10.76], [2.1, 18.36, 11.01], [0.0, 17.41, 12.17], [0.0, 14.83, 12.17], [4.22, 13.93, 14.6], [4.22, 18.31, 14.6], [2.11, 17.41, 15.82], [2.11, 14.83, 15.82], [2.11, 13.93, 18.26], [2.11, 18.31, 18.26], [0.01, 17.23, 19.22], [0.0, 14.72, 19.49], [4.03, 13.42, 23.5], [3.77, 18.08, 21.73], [1.5, 17.91, 23.53], [1.92, 15.02, 22.91], [1.22, 0.12, 36.01], [3.33, 1.62, 35.98], [3.33, 0.12, 33.91], [1.22, 1.61, 33.94], [1.22, 0.12, 31.84], [3.33, 1.61, 31.82], [3.33, 0.11, 29.72], [1.22, 1.6, 29.75], [1.21, 0.14, 27.63], [3.33, 1.64, 27.64], [3.3, 0.24, 25.46], [1.18, 1.71, 25.66], [1.22, 3.11, 36.01], [3.33, 4.6, 35.98], [3.33, 3.11, 33.91], [1.22, 4.6, 33.94], [1.22, 3.11, 31.84], [3.33, 4.6, 31.82], [3.33, 3.11, 29.74], [1.21, 4.61, 29.76], [1.22, 3.12, 27.71], [3.31, 4.62, 27.62], [3.3, 3.14, 25.55], [1.17, 4.61, 25.69], [1.22, 6.09, 36.01], [3.33, 7.59, 35.98], [3.33, 6.09, 33.91], [1.22, 7.58, 33.94], [1.22, 6.09, 31.84], [3.33, 7.58, 31.82], [3.32, 6.1, 29.73], [1.21, 7.58, 29.76], [1.2, 6.09, 27.68], [3.3, 7.57, 27.59], [3.26, 6.13, 25.4], [1.16, 7.59, 25.7], [1.22, 9.08, 36.01], [3.33, 10.57, 35.98], [3.33, 9.08, 33.91], [1.22, 10.57, 33.94], [1.22, 9.08, 31.84], [3.33, 10.57, 31.82], [3.32, 9.07, 29.74], [1.22, 10.57, 29.76], [1.2, 9.07, 27.7], [3.33, 10.56, 27.66], [3.28, 9.06, 25.5], [1.2, 10.5, 25.65], [1.22, 12.06, 36.01], [3.33, 13.55, 35.98], [3.33, 12.06, 33.91], [1.22, 13.55, 33.94], [1.22, 12.06, 31.84], [3.33, 13.55, 31.82], [3.34, 12.07, 29.72], [1.23, 13.57, 29.73], [1.23, 12.05, 27.67], [3.34, 13.55, 27.56], [3.33, 11.96, 25.5], [1.24, 13.44, 25.61], [1.22, 15.05, 36.01], [3.33, 16.54, 35.98], [3.33, 15.04, 33.91], [1.22, 16.54, 33.94], [1.22, 15.05, 31.84], [3.33, 16.54, 31.82], [3.33, 15.05, 29.7], [1.23, 16.52, 29.72], [1.22, 15.03, 27.58], [3.35, 16.54, 27.56], [3.32, 15.04, 25.39], [1.23, 16.58, 25.64], [1.22, 18.03, 36.01], [3.33, 19.52, 35.98], [3.33, 18.03, 33.91], [1.22, 19.52, 33.94], [1.22, 18.03, 31.84], [3.33, 19.52, 31.82], [3.34, 18.03, 29.69], [1.22, 19.53, 29.73], [1.24, 18.04, 27.65], [3.34, 19.53, 27.54], [3.36, 18.04, 25.41], [1.25, 19.52, 25.61]], "largest_force_eV_per_A": 0.051}, "notes_on_the_results": {"warnings": ["The Fermi level has reached r²SCAN's own valence band, whose carriers hold it back, so the barriers are less sure. The edges are read just behind the relaxed atoms.", "The joined cell has rearranged, moving an atom of Cu in CuI by 2.3 Å, and another search could end elsewhere.", "Alone, the slab of CuI has rearranged, moving an atom of Cu by 1.3 Å. Its bare levels are that slab's, and the work is measured against it."]}, "run_times": ["structure search with the learned potential PET-MAD and D3 (144 atoms): 222 s on 16 vCPUs (AMD EPYC).", "r²SCAN+rVV10 potentials and edges of a bulk crystal in our DFT code (4 atoms): 6 s on 16 vCPUs (AMD EPYC).", "HSE06 band edges of a bulk crystal in our DFT code (4 atoms): 8 s on 16 vCPUs (AMD EPYC).", "r²SCAN+rVV10 relaxation of a slab in our DFT code, 3 runs (60 to 144 atoms): 54 to 2,060 s each on 16 vCPUs (Intel Xeon).", "r²SCAN+rVV10 single point of a slab in our DFT code, 3 runs (60 to 144 atoms): 82 to 654 s each on 16 vCPUs (Intel Xeon)."]}